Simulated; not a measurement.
{"series": "Thermal ALD on Ru(0001) from Ru(acac)2(CO)2", "what_changes": "the co-reactant", "about": "These values are gathered from the members' own records, and the series may have further members that aren't given here. A pair of members is compared in the methods that have both. The methods disagree on it if two put it in opposite orders, each by more than any stated margin, and it's otherwise too close to tell if one is within that margin. Signs are counted likewise. A percentage is null where the mean size is within the margin. Agreement between methods doesn't show that they're right.", "quantities": [{"quantity": "the lowest temperature at which the film grows, limited or not, in K", "methods_and_checks": ["Our own mean-field simulations of thermal ALD on one face of the film, every 25 °C from 50 to 650 °C, with rate constants from plane-wave DFT: rev-vdW-DF2's structures and vibrations, and each functional's single points. Doses are 10 Pa of the precursor for 2 s and 100 Pa of each co-reactant for 10 s. optB88-vdW is close kin to rev-vdW-DF2, and RPBE has no dispersion, which can give a molecule a false barrier to landing. The model has only the film's own surface and buries free carbon only where a quantity says so, so it can miss the decomposition that ends a real window. It assumes that by-products never return, so that an uphill cycle can run, that a dose of Si or B limits itself, and that just one layer of a compound film can react in a cycle, and mixes freely. It also assumes that H and a co-reactant's own species don't crowd the precursor's, though in DFT's layers they do. Many windows rest on that, so a note gives rev-vdW-DF2's value with shared crowding where it differs. Each cycle has its own list of steps, whose choice can change a carbon-bearing precursor's growth hundreds of times, and decide whether there is any. A full layer can jam, since a step's products need their whole size in it, which can give a false lack of growth. Growth can be very sensitive to those sizes: making one residue 7% smaller cut one cycle's a hundredfold, and giving fragments that differ only in H their own sizes, in place of one, moved some onsets by over 200 K, in several functionals alike. Growth counts as the film's where it's near its composition, the precursor doesn't go on depositing with its residues, and no one foreign solid stays favoured, with over one atom a nm² of its foreign elements on the face, through all the doses (in unlimited growth, the precursor's) of the last cycle, or of most of the last ones where they swing. One usually is after some dose, so a real film may be impure. Growth doesn't count as self-limited where a longer dose of the precursor, or of a co-reactant with Al or Zn, was found to raise the deposit steeply, to several layers. All four functionals put every checked deposition from a halide, a carbonyl or RuO4 too far uphill, by about half of its enthalpy's mean size, so a lack of growth, or etching, may be false even where they agree. This model missed our pass mark against published processes (70% of each outcome right, and temperatures within 50 K, better than guessing their median and 75% in order). So did an earlier version, whose cases guided its changes. It ran at its own doses, on flat faces, and is fitted to no case, but wasn't built blind to any. Growth counted, self-limited or not, at any temperature that the paper tried, unless one foreign solid stayed favoured. The figures are rev-vdW-DF2's. Its new cases are too few for a pass. Of 6 processes that grew the metal, it grew it in 3, but all of those are just old cases with one more dose. In 6 that grew an oxide or a nitride, it grew no metal, but nothing else either. For 7 precursors, its temperatures of decomposition were a mean 219 K from the published ones (42% of the absolute temperature; +162 K with its sign), or 120 K (23%; +40 K) if their carbon can become graphite, against 85 K for guessing their median. Many of the published ones are only upper bounds, and one is disputed. On the old cases, which are no test of the changes, it grew the metal in 19 of the 24 that did (RPBE in 4, and rev-vdW-DF2 in 2 if every adsorbate crowds every other), and wrongly in 3 of the 11 that didn't. It was off by 78 K (16%; +58 K) in 18 lowest reported temperatures of growth, against 47 K for guessing, and by 267 K (50%; +255 K) in 8 of decomposition, or 126 K (24%; +37 K) with graphite, against 86 K. Temperatures outside 50 to 650 °C count as those ends, and without graphite 9 of the 15 precursors didn't decompose below 650 °C. Most of the processes that grew the metal burn the ligands of Ru, Rh or Ir, and none confirms the model's growth from a chloride, or of a silicide or an aluminide. The model also missed our pass mark on published processes for Co, Cu, Ni, Pt, W and four nitrides, with no silicide or aluminide among them. They were listed beforehand, but the model was then changed after runs on closely related cycles, and a few weren't calculated. In rev-vdW-DF2 it grew the metal in 13 of 15 that did (7 if every adsorbate crowds every other, and 4 in RPBE), though two of those were only a Cu precursor's own decomposition. The count stayed at 13 until more of nitrogen's steps were added, which made it 14, but that came after these results had been seen, so the gain is no test. It grew the metal in just 2 of 12 more that had been set aside as poorer tests. It grew a conducting nitride in 2 of 10 that did, and only from 450 °C. Of 28 that gave an oxide, another nitride or nothing, it wrongly grew the conductor in 11 (4 with that crowding), and nothing in 14. With O₂ or O₃ as the only co-reactant, all 12 processes of Co, Cu, Ni and W really gave oxides, but it gave the metal in 7. It was off by a mean 122 K (23% of the absolute temperature; +89 K with its sign) in 11 lowest reported temperatures of growth, most of all on the nitrides, against 79 K for guessing their median. In 11 temperatures of decomposition, many only bounds and none on Cu or Ni, it was off by 264 K (51%; +264 K), or 135 K (26%; +84 K) with graphite, against 66 K. Those figures count as 650 °C the 2 that didn't grow below that, and the 7 that didn't decompose (1 with graphite)."], "members": [{"member": "(CH3)2NNH2", "note": "None up to 923 K in rev-vdW-DF2, r²SCAN+rVV10, optB88-vdW and RPBE. With shared crowding, 723 K. The cycles already deposit from 623 K in rev-vdW-DF2 (solid C), 673 K in r²SCAN+rVV10 (solid C) and 548 K in optB88-vdW (solid C), and only the favouring of that solid keeps this from counting. How much of it would form wasn't calculated. The precursor's carbon has no sink in the model's main runs, so any that stays shuts the face, and limits the growth by assumption. A lack of deposition by the precursor alone, or a window's upper end, is therefore no sign that it's stable. In the other limit, if its carbon can also become graphite with no barrier, which may be too easy, the precursor alone first goes on depositing at 175 °C in rev-vdW-DF2. Only bare C atoms and chains become graphite, so any other fragments can jam the face, and delay that by over 100 K."}, {"member": "(CH3)3CNH2", "note": "None up to 923 K in rev-vdW-DF2, r²SCAN+rVV10, optB88-vdW and RPBE. The precursor's carbon has no sink in the model's main runs, so any that stays shuts the face, and limits the growth by assumption. A lack of deposition by the precursor alone, or a window's upper end, is therefore no sign that it's stable. In the other limit, if its carbon can also become graphite with no barrier, which may be too easy, the precursor alone first goes on depositing at 175 °C in rev-vdW-DF2. Only bare C atoms and chains become graphite, so any other fragments can jam the face, and delay that by over 100 K."}, {"member": "Al(CH3)3", "note": "None up to 923 K in rev-vdW-DF2, r²SCAN+rVV10, optB88-vdW and RPBE. The precursor's carbon has no sink in the model's main runs, so any that stays shuts the face, and limits the growth by assumption. A lack of deposition by the precursor alone, or a window's upper end, is therefore no sign that it's stable. In the other limit, if its carbon can also become graphite with no barrier, which may be too easy, the precursor alone first goes on depositing at 175 °C in rev-vdW-DF2. Only bare C atoms and chains become graphite, so any other fragments can jam the face, and delay that by over 100 K."}, {"member": "AlH3(N(CH3)3)", "note": "None up to 923 K in rev-vdW-DF2, r²SCAN+rVV10, optB88-vdW and RPBE. The precursor's carbon has no sink in the model's main runs, so any that stays shuts the face, and limits the growth by assumption. A lack of deposition by the precursor alone, or a window's upper end, is therefore no sign that it's stable. In the other limit, if its carbon can also become graphite with no barrier, which may be too easy, the precursor alone first goes on depositing at 175 °C in rev-vdW-DF2. Only bare C atoms and chains become graphite, so any other fragments can jam the face, and delay that by over 100 K."}, {"member": "B2H6", "note": "None up to 923 K in rev-vdW-DF2, r²SCAN+rVV10, optB88-vdW and RPBE. The precursor's carbon has no sink in the model's main runs, so any that stays shuts the face, and limits the growth by assumption. A lack of deposition by the precursor alone, or a window's upper end, is therefore no sign that it's stable. In the other limit, if its carbon can also become graphite with no barrier, which may be too easy, the precursor alone first goes on depositing at 175 °C in rev-vdW-DF2. Only bare C atoms and chains become graphite, so any other fragments can jam the face, and delay that by over 100 K."}, {"member": "CH3CH(CH3)OH", "note": "None up to 923 K in rev-vdW-DF2, r²SCAN+rVV10, optB88-vdW and RPBE. The precursor's carbon has no sink in the model's main runs, so any that stays shuts the face, and limits the growth by assumption. A lack of deposition by the precursor alone, or a window's upper end, is therefore no sign that it's stable. In the other limit, if its carbon can also become graphite with no barrier, which may be too easy, the precursor alone first goes on depositing at 175 °C in rev-vdW-DF2. Only bare C atoms and chains become graphite, so any other fragments can jam the face, and delay that by over 100 K."}, {"member": "CH3CH2I and then H2", "note": "None up to 923 K in rev-vdW-DF2, optB88-vdW and RPBE. With shared crowding, 798 K. The cycles already deposit from 448 K in rev-vdW-DF2 (solid C), 423 K in r²SCAN+rVV10 (solid C) and 448 K in optB88-vdW (solid C), and only the favouring of that solid keeps this from counting. How much of it would form wasn't calculated. The precursor's carbon has no sink in the model's main runs, so any that stays shuts the face, and limits the growth by assumption. A lack of deposition by the precursor alone, or a window's upper end, is therefore no sign that it's stable. In the other limit, if its carbon can also become graphite with no barrier, which may be too easy, the precursor alone first goes on depositing at 175 °C in rev-vdW-DF2. Only bare C atoms and chains become graphite, so any other fragments can jam the face, and delay that by over 100 K.", "r²SCAN+rVV10": 573.0}, {"member": "CH3CH2OH", "note": "None up to 923 K in rev-vdW-DF2, r²SCAN+rVV10, optB88-vdW and RPBE. The precursor's carbon has no sink in the model's main runs, so any that stays shuts the face, and limits the growth by assumption. A lack of deposition by the precursor alone, or a window's upper end, is therefore no sign that it's stable. In the other limit, if its carbon can also become graphite with no barrier, which may be too easy, the precursor alone first goes on depositing at 175 °C in rev-vdW-DF2. Only bare C atoms and chains become graphite, so any other fragments can jam the face, and delay that by over 100 K."}, {"member": "CH3OH", "note": "None up to 923 K in rev-vdW-DF2, r²SCAN+rVV10, optB88-vdW and RPBE. The precursor's carbon has no sink in the model's main runs, so any that stays shuts the face, and limits the growth by assumption. A lack of deposition by the precursor alone, or a window's upper end, is therefore no sign that it's stable. In the other limit, if its carbon can also become graphite with no barrier, which may be too easy, the precursor alone first goes on depositing at 175 °C in rev-vdW-DF2. Only bare C atoms and chains become graphite, so any other fragments can jam the face, and delay that by over 100 K."}, {"member": "H2", "note": "None up to 923 K in rev-vdW-DF2, optB88-vdW and RPBE. The cycles already deposit from 448 K in rev-vdW-DF2 (solid C), 423 K in r²SCAN+rVV10 (solid C) and 448 K in optB88-vdW (solid C), and only the favouring of that solid keeps this from counting. How much of it would form wasn't calculated. The precursor's carbon has no sink in the model's main runs, so any that stays shuts the face, and limits the growth by assumption. A lack of deposition by the precursor alone, or a window's upper end, is therefore no sign that it's stable. In the other limit, if its carbon can also become graphite with no barrier, which may be too easy, the precursor alone first goes on depositing at 175 °C in rev-vdW-DF2. Only bare C atoms and chains become graphite, so any other fragments can jam the face, and delay that by over 100 K.", "r²SCAN+rVV10": 573.0}, {"member": "H2O", "note": "None up to 923 K in RPBE. With shared crowding, none. The cycles already deposit from 498 K in rev-vdW-DF2 (solid C), 523 K in r²SCAN+rVV10 (solid C) and 498 K in optB88-vdW (solid C), and only the favouring of that solid keeps this from counting. How much of it would form wasn't calculated. At 350 °C rev-vdW-DF2 favours solid C after Ru(acac)2(CO)2, by 0.90 eV an atom; and RuO2 after H2O, by 0.19 eV an atom. The model keeps such atoms on top, for another dose to remove, so a real film may be less pure, or that solid. The precursor's carbon has no sink in the model's main runs, so any that stays shuts the face, and limits the growth by assumption. A lack of deposition by the precursor alone, or a window's upper end, is therefore no sign that it's stable. In the other limit, if its carbon can also become graphite with no barrier, which may be too easy, the precursor alone first goes on depositing at 175 °C in rev-vdW-DF2. Only bare C atoms and chains become graphite, so any other fragments can jam the face, and delay that by over 100 K.", "rev-vdW-DF2": 548.0, "r²SCAN+rVV10": 573.0, "optB88-vdW": 573.0}, {"member": "HCHO", "note": "None up to 923 K in rev-vdW-DF2, r²SCAN+rVV10, optB88-vdW and RPBE. The cycles already deposit from 623 K in rev-vdW-DF2 (solid C), 548 K in r²SCAN+rVV10 (solid C) and 548 K in optB88-vdW (solid C), and only the favouring of that solid keeps this from counting. How much of it would form wasn't calculated. The precursor's carbon has no sink in the model's main runs, so any that stays shuts the face, and limits the growth by assumption. A lack of deposition by the precursor alone, or a window's upper end, is therefore no sign that it's stable. In the other limit, if its carbon can also become graphite with no barrier, which may be too easy, the precursor alone first goes on depositing at 175 °C in rev-vdW-DF2. Only bare C atoms and chains become graphite, so any other fragments can jam the face, and delay that by over 100 K."}, {"member": "HCOOH", "note": "None up to 923 K in RPBE. With shared crowding, none. The cycles already deposit from 523 K in rev-vdW-DF2 (solid C), 548 K in r²SCAN+rVV10 (solid C) and 523 K in optB88-vdW (solid C), and only the favouring of that solid keeps this from counting. How much of it would form wasn't calculated. At 400 °C rev-vdW-DF2 favours solid C after Ru(acac)2(CO)2, by 0.89 eV an atom. The model keeps such atoms on top, for another dose to remove, so a real film may be less pure, or that solid. The precursor's carbon has no sink in the model's main runs, so any that stays shuts the face, and limits the growth by assumption. A lack of deposition by the precursor alone, or a window's upper end, is therefore no sign that it's stable. In the other limit, if its carbon can also become graphite with no barrier, which may be too easy, the precursor alone first goes on depositing at 175 °C in rev-vdW-DF2. Only bare C atoms and chains become graphite, so any other fragments can jam the face, and delay that by over 100 K.", "rev-vdW-DF2": 648.0, "r²SCAN+rVV10": 673.0, "optB88-vdW": 623.0}, {"member": "HI and then H2", "note": "None up to 923 K in rev-vdW-DF2, optB88-vdW and RPBE. With shared crowding, 848 K. The cycles already deposit from 448 K in rev-vdW-DF2 (solid C), 423 K in r²SCAN+rVV10 (solid C) and 448 K in optB88-vdW (solid C), and only the favouring of that solid keeps this from counting. How much of it would form wasn't calculated. The precursor's carbon has no sink in the model's main runs, so any that stays shuts the face, and limits the growth by assumption. A lack of deposition by the precursor alone, or a window's upper end, is therefore no sign that it's stable. In the other limit, if its carbon can also become graphite with no barrier, which may be too easy, the precursor alone first goes on depositing at 175 °C in rev-vdW-DF2. Only bare C atoms and chains become graphite, so any other fragments can jam the face, and delay that by over 100 K.", "r²SCAN+rVV10": 573.0}, {"member": "N2H4", "note": "None up to 923 K in RPBE. With shared crowding, 723 K. The cycles already deposit from 523 K in rev-vdW-DF2 (solid C), 573 K in r²SCAN+rVV10 (solid C) and 523 K in optB88-vdW (solid C), and only the favouring of that solid keeps this from counting. How much of it would form wasn't calculated. At 350 °C rev-vdW-DF2 favours solid C after Ru(acac)2(CO)2, by 0.90 eV an atom. The model keeps such atoms on top, for another dose to remove, so a real film may be less pure, or that solid. The precursor's carbon has no sink in the model's main runs, so any that stays shuts the face, and limits the growth by assumption. A lack of deposition by the precursor alone, or a window's upper end, is therefore no sign that it's stable. In the other limit, if its carbon can also become graphite with no barrier, which may be too easy, the precursor alone first goes on depositing at 175 °C in rev-vdW-DF2. Only bare C atoms and chains become graphite, so any other fragments can jam the face, and delay that by over 100 K.", "rev-vdW-DF2": 573.0, "r²SCAN+rVV10": 623.0, "optB88-vdW": 573.0}, {"member": "N2O", "note": "None up to 923 K in RPBE. With shared crowding, none. The cycles already deposit from 473 K in rev-vdW-DF2 (solid C), 498 K in r²SCAN+rVV10 (solid C) and 473 K in optB88-vdW (solid C), and only the favouring of that solid keeps this from counting. How much of it would form wasn't calculated. At 350 °C rev-vdW-DF2 favours solid C after Ru(acac)2(CO)2, by 0.90 eV an atom; and RuO2 after N2O, by 0.04 eV an atom. The model keeps such atoms on top, for another dose to remove, so a real film may be less pure, or that solid. The precursor's carbon has no sink in the model's main runs, so any that stays shuts the face, and limits the growth by assumption. A lack of deposition by the precursor alone, or a window's upper end, is therefore no sign that it's stable. In the other limit, if its carbon can also become graphite with no barrier, which may be too easy, the precursor alone first goes on depositing at 175 °C in rev-vdW-DF2. Only bare C atoms and chains become graphite, so any other fragments can jam the face, and delay that by over 100 K.", "rev-vdW-DF2": 573.0, "r²SCAN+rVV10": 598.0, "optB88-vdW": 573.0}, {"member": "NH3", "note": "None up to 923 K in RPBE. With shared crowding, 773 K. The cycles already deposit from 598 K in rev-vdW-DF2 (solid C), 623 K in r²SCAN+rVV10 (solid C) and 598 K in optB88-vdW (solid C), and only the favouring of that solid keeps this from counting. How much of it would form wasn't calculated. At 400 °C rev-vdW-DF2 favours solid C after Ru(acac)2(CO)2, by 0.90 eV an atom. The model keeps such atoms on top, for another dose to remove, so a real film may be less pure, or that solid. The precursor's carbon has no sink in the model's main runs, so any that stays shuts the face, and limits the growth by assumption. A lack of deposition by the precursor alone, or a window's upper end, is therefore no sign that it's stable. In the other limit, if its carbon can also become graphite with no barrier, which may be too easy, the precursor alone first goes on depositing at 175 °C in rev-vdW-DF2. Only bare C atoms and chains become graphite, so any other fragments can jam the face, and delay that by over 100 K.", "rev-vdW-DF2": 648.0, "r²SCAN+rVV10": 698.0, "optB88-vdW": 673.0}, {"member": "NH3 and then H2", "note": "None up to 923 K in RPBE. With shared crowding, 773 K. The cycles already deposit from 448 K in rev-vdW-DF2 (solid C), 423 K in r²SCAN+rVV10 (solid C) and 448 K in optB88-vdW (solid C), and only the favouring of that solid keeps this from counting. How much of it would form wasn't calculated. At 400 °C rev-vdW-DF2 favours solid C after Ru(acac)2(CO)2, by 0.91 eV an atom. The model keeps such atoms on top, for another dose to remove, so a real film may be less pure, or that solid. The precursor's carbon has no sink in the model's main runs, so any that stays shuts the face, and limits the growth by assumption. A lack of deposition by the precursor alone, or a window's upper end, is therefore no sign that it's stable. In the other limit, if its carbon can also become graphite with no barrier, which may be too easy, the precursor alone first goes on depositing at 175 °C in rev-vdW-DF2. Only bare C atoms and chains become graphite, so any other fragments can jam the face, and delay that by over 100 K.", "rev-vdW-DF2": 648.0, "r²SCAN+rVV10": 573.0, "optB88-vdW": 648.0}, {"member": "O2", "note": "None up to 923 K in RPBE. With shared crowding, none. The cycles already deposit from 398 K in r²SCAN+rVV10 (solid RuO2), and only the favouring of that solid keeps this from counting. How much of it would form wasn't calculated. At 250 °C rev-vdW-DF2 favours solid C after Ru(acac)2(CO)2, by 0.85 eV an atom; and RuO2 after O2, by 0.72 eV an atom. The model keeps such atoms on top, for another dose to remove, so a real film may be less pure, or that solid. The precursor's carbon has no sink in the model's main runs, so any that stays shuts the face, and limits the growth by assumption. A lack of deposition by the precursor alone, or a window's upper end, is therefore no sign that it's stable. In the other limit, if its carbon can also become graphite with no barrier, which may be too easy, the precursor alone first goes on depositing at 175 °C in rev-vdW-DF2. Only bare C atoms and chains become graphite, so any other fragments can jam the face, and delay that by over 100 K. RuO2 leaves as fast as its vapour pressure in the model allows at 500 °C in RPBE. That rate is an upper bound, and the pressure can be several powers of ten off, so any etching, onset or end of growth there is unsure. Up to 400 °C the film is etched as RuO4 in only some functionals (350 to 400 °C in RPBE), so that may be their error.", "rev-vdW-DF2": 373.0, "r²SCAN+rVV10": 423.0, "optB88-vdW": 423.0}, {"member": "O2 and then CH3OH", "note": "None up to 923 K in RPBE. With shared crowding, 623 K. The cycles already deposit from 323 K in rev-vdW-DF2 (solid RuO2), and only the favouring of that solid keeps this from counting. How much of it would form wasn't calculated. At 250 °C rev-vdW-DF2 favours solid C after Ru(acac)2(CO)2, by 0.87 eV an atom; and RuO2 after O2, by 0.72 eV an atom; and C after CH3OH, by 0.32 eV an atom. The model keeps such atoms on top, for another dose to remove, so a real film may be less pure, or that solid. The precursor's carbon has no sink in the model's main runs, so any that stays shuts the face, and limits the growth by assumption. A lack of deposition by the precursor alone, or a window's upper end, is therefore no sign that it's stable. In the other limit, if its carbon can also become graphite with no barrier, which may be too easy, the precursor alone first goes on depositing at 175 °C in rev-vdW-DF2. Only bare C atoms and chains become graphite, so any other fragments can jam the face, and delay that by over 100 K. RuO2 leaves as fast as its vapour pressure in the model allows at 500 °C in RPBE. That rate is an upper bound, and the pressure can be several powers of ten off, so any etching, onset or end of growth there is unsure. Up to 400 °C the film is etched as RuO4 in only some functionals (325 to 400 °C in RPBE), so that may be their error.", "rev-vdW-DF2": 348.0, "r²SCAN+rVV10": 373.0, "optB88-vdW": 373.0}, {"member": "O2 and then H2", "note": "None up to 923 K in RPBE. With shared crowding, 598 K. The cycles already deposit from 398 K in r²SCAN+rVV10 (solid RuO2), and only the favouring of that solid keeps this from counting. How much of it would form wasn't calculated. At 250 °C rev-vdW-DF2 favours solid C after Ru(acac)2(CO)2, by 0.87 eV an atom; and RuO2 after O2, by 0.72 eV an atom. The model keeps such atoms on top, for another dose to remove, so a real film may be less pure, or that solid. The precursor's carbon has no sink in the model's main runs, so any that stays shuts the face, and limits the growth by assumption. A lack of deposition by the precursor alone, or a window's upper end, is therefore no sign that it's stable. In the other limit, if its carbon can also become graphite with no barrier, which may be too easy, the precursor alone first goes on depositing at 175 °C in rev-vdW-DF2. Only bare C atoms and chains become graphite, so any other fragments can jam the face, and delay that by over 100 K. RuO2 leaves as fast as its vapour pressure in the model allows at 500 °C in RPBE. That rate is an upper bound, and the pressure can be several powers of ten off, so any etching, onset or end of growth there is unsure. Up to 400 °C the film is etched as RuO4 in only some functionals (350 to 400 °C in RPBE), so that may be their error.", "rev-vdW-DF2": 373.0, "r²SCAN+rVV10": 423.0, "optB88-vdW": 423.0}, {"member": "O2 and then NH3", "note": "None up to 923 K in RPBE. With shared crowding, 873 K. The cycles already deposit from 398 K in r²SCAN+rVV10 (solid RuO2), and only the favouring of that solid keeps this from counting. How much of it would form wasn't calculated. At 250 °C rev-vdW-DF2 favours solid C after Ru(acac)2(CO)2, by 0.85 eV an atom; and RuO2 after O2, by 0.72 eV an atom; and RuO2 after NH3, by 0.48 eV an atom. The model keeps such atoms on top, for another dose to remove, so a real film may be less pure, or that solid. The precursor's carbon has no sink in the model's main runs, so any that stays shuts the face, and limits the growth by assumption. A lack of deposition by the precursor alone, or a window's upper end, is therefore no sign that it's stable. In the other limit, if its carbon can also become graphite with no barrier, which may be too easy, the precursor alone first goes on depositing at 175 °C in rev-vdW-DF2. Only bare C atoms and chains become graphite, so any other fragments can jam the face, and delay that by over 100 K. RuO2 leaves as fast as its vapour pressure in the model allows at 500 °C in RPBE. That rate is an upper bound, and the pressure can be several powers of ten off, so any etching, onset or end of growth there is unsure. Up to 400 °C the film is etched as RuO4 in only some functionals (350 to 400 °C in RPBE), so that may be their error.", "rev-vdW-DF2": 373.0, "r²SCAN+rVV10": 423.0, "optB88-vdW": 423.0}, {"member": "O3", "note": "None up to 923 K in RPBE. With shared crowding, none. The cycles already deposit from 398 K in r²SCAN+rVV10 (solid RuO2), and only the favouring of that solid keeps this from counting. How much of it would form wasn't calculated. At 250 °C rev-vdW-DF2 favours solid C after Ru(acac)2(CO)2, by 0.85 eV an atom; and RuO2 after O3, by 0.84 eV an atom. The model keeps such atoms on top, for another dose to remove, so a real film may be less pure, or that solid. The precursor's carbon has no sink in the model's main runs, so any that stays shuts the face, and limits the growth by assumption. A lack of deposition by the precursor alone, or a window's upper end, is therefore no sign that it's stable. In the other limit, if its carbon can also become graphite with no barrier, which may be too easy, the precursor alone first goes on depositing at 175 °C in rev-vdW-DF2. Only bare C atoms and chains become graphite, so any other fragments can jam the face, and delay that by over 100 K. Up to 400 °C the film is etched as RuO4 in only some functionals (350 to 400 °C in RPBE), so that may be their error.", "rev-vdW-DF2": 373.0, "r²SCAN+rVV10": 423.0, "optB88-vdW": 423.0}, {"member": "O3 and then H2", "note": "None up to 923 K in RPBE. With shared crowding, 573 K. The cycles already deposit from 398 K in r²SCAN+rVV10 (solid RuO2), and only the favouring of that solid keeps this from counting. How much of it would form wasn't calculated. At 250 °C rev-vdW-DF2 favours solid C after Ru(acac)2(CO)2, by 0.87 eV an atom; and RuO2 after O3, by 0.84 eV an atom. The model keeps such atoms on top, for another dose to remove, so a real film may be less pure, or that solid. The precursor's carbon has no sink in the model's main runs, so any that stays shuts the face, and limits the growth by assumption. A lack of deposition by the precursor alone, or a window's upper end, is therefore no sign that it's stable. In the other limit, if its carbon can also become graphite with no barrier, which may be too easy, the precursor alone first goes on depositing at 175 °C in rev-vdW-DF2. Only bare C atoms and chains become graphite, so any other fragments can jam the face, and delay that by over 100 K. Up to 400 °C the film is etched as RuO4 in only some functionals (350 to 400 °C in RPBE), so that may be their error.", "rev-vdW-DF2": 373.0, "r²SCAN+rVV10": 423.0, "optB88-vdW": 423.0}, {"member": "Si2H6", "note": "None up to 923 K in rev-vdW-DF2, r²SCAN+rVV10, optB88-vdW and RPBE. The precursor's carbon has no sink in the model's main runs, so any that stays shuts the face, and limits the growth by assumption. A lack of deposition by the precursor alone, or a window's upper end, is therefore no sign that it's stable. In the other limit, if its carbon can also become graphite with no barrier, which may be too easy, the precursor alone first goes on depositing at 175 °C in rev-vdW-DF2. Only bare C atoms and chains become graphite, so any other fragments can jam the face, and delay that by over 100 K."}, {"member": "SiH(CH3)3", "note": "None up to 923 K in rev-vdW-DF2, r²SCAN+rVV10, optB88-vdW and RPBE. The precursor's carbon has no sink in the model's main runs, so any that stays shuts the face, and limits the growth by assumption. A lack of deposition by the precursor alone, or a window's upper end, is therefore no sign that it's stable. In the other limit, if its carbon can also become graphite with no barrier, which may be too easy, the precursor alone first goes on depositing at 175 °C in rev-vdW-DF2. Only bare C atoms and chains become graphite, so any other fragments can jam the face, and delay that by over 100 K."}, {"member": "SiH4", "note": "None up to 923 K in rev-vdW-DF2, r²SCAN+rVV10, optB88-vdW and RPBE. The precursor's carbon has no sink in the model's main runs, so any that stays shuts the face, and limits the growth by assumption. A lack of deposition by the precursor alone, or a window's upper end, is therefore no sign that it's stable. In the other limit, if its carbon can also become graphite with no barrier, which may be too easy, the precursor alone first goes on depositing at 175 °C in rev-vdW-DF2. Only bare C atoms and chains become graphite, so any other fragments can jam the face, and delay that by over 100 K."}, {"member": "Zn(C2H5)2", "note": "None up to 923 K in rev-vdW-DF2, r²SCAN+rVV10, optB88-vdW and RPBE. The precursor's carbon has no sink in the model's main runs, so any that stays shuts the face, and limits the growth by assumption. A lack of deposition by the precursor alone, or a window's upper end, is therefore no sign that it's stable. In the other limit, if its carbon can also become graphite with no barrier, which may be too easy, the precursor alone first goes on depositing at 175 °C in rev-vdW-DF2. Only bare C atoms and chains become graphite, so any other fragments can jam the face, and delay that by over 100 K. In r²SCAN+rVV10 the equations couldn't be integrated at some temperatures up to 400 °C, which count as giving no growth. Zn leaves as fast as its vapour pressure in the model allows at 50 °C in rev-vdW-DF2; 200 to 275 and 325 to 650 °C in r²SCAN+rVV10; 50 °C in optB88-vdW. That rate is an upper bound, and the pressure can be several powers of ten off, so any etching, onset or end of growth there is unsure."}, {"member": "chd", "note": "None up to 923 K in rev-vdW-DF2, r²SCAN+rVV10, optB88-vdW and RPBE. In rev-vdW-DF2, r²SCAN+rVV10 and optB88-vdW it may lie at a temperature above 673 K whose equations couldn't be integrated. The precursor's carbon has no sink in the model's main runs, so any that stays shuts the face, and limits the growth by assumption. A lack of deposition by the precursor alone, or a window's upper end, is therefore no sign that it's stable. In the other limit, if its carbon can also become graphite with no barrier, which may be too easy, the precursor alone first goes on depositing at 175 °C in rev-vdW-DF2. Only bare C atoms and chains become graphite, so any other fragments can jam the face, and delay that by over 100 K."}], "agreement": {"margin": 25.0, "all methods": {"on_each_member's_sign": {"agree": 12, "disagree": 0}, "on_each_pair's_order": {"agree": 42, "disagree": 1, "too_close_to_tell": 23}}, "rev-vdW-DF2 against r²SCAN+rVV10": {"on_each_member's_sign": {"agree": 12, "disagree": 0}, "on_each_pair's_order": {"agree": 42, "disagree": 1, "too_close_to_tell": 23}, "mean_difference": -31.2, "mean_absolute_difference_as_percent_of_the_mean_size": 8.4, "mean_absolute_difference_in_changes_between_members_as_percent_of_their_mean_size": 22.7}, "optB88-vdW against r²SCAN+rVV10": {"on_each_member's_sign": {"agree": 12, "disagree": 0}, "on_each_pair's_order": {"agree": 47, "disagree": 1, "too_close_to_tell": 18}, "mean_difference": -6.25, "mean_absolute_difference_as_percent_of_the_mean_size": 3.6, "mean_absolute_difference_in_changes_between_members_as_percent_of_their_mean_size": 24.4}}}, {"quantity": "the width of the film's window of self-limited growth up to 400 °C, in K (25 for each temperature in it)", "methods_and_checks": ["Our own mean-field simulations of thermal ALD on one face of the film, every 25 °C from 50 to 650 °C, with rate constants from plane-wave DFT: rev-vdW-DF2's structures and vibrations, and each functional's single points. Doses are 10 Pa of the precursor for 2 s and 100 Pa of each co-reactant for 10 s. optB88-vdW is close kin to rev-vdW-DF2, and RPBE has no dispersion, which can give a molecule a false barrier to landing. The model has only the film's own surface and buries free carbon only where a quantity says so, so it can miss the decomposition that ends a real window. It assumes that by-products never return, so that an uphill cycle can run, that a dose of Si or B limits itself, and that just one layer of a compound film can react in a cycle, and mixes freely. It also assumes that H and a co-reactant's own species don't crowd the precursor's, though in DFT's layers they do. Many windows rest on that, so a note gives rev-vdW-DF2's value with shared crowding where it differs. Each cycle has its own list of steps, whose choice can change a carbon-bearing precursor's growth hundreds of times, and decide whether there is any. A full layer can jam, since a step's products need their whole size in it, which can give a false lack of growth. Growth can be very sensitive to those sizes: making one residue 7% smaller cut one cycle's a hundredfold, and giving fragments that differ only in H their own sizes, in place of one, moved some onsets by over 200 K, in several functionals alike. Growth counts as the film's where it's near its composition, the precursor doesn't go on depositing with its residues, and no one foreign solid stays favoured, with over one atom a nm² of its foreign elements on the face, through all the doses (in unlimited growth, the precursor's) of the last cycle, or of most of the last ones where they swing. One usually is after some dose, so a real film may be impure. Growth doesn't count as self-limited where a longer dose of the precursor, or of a co-reactant with Al or Zn, was found to raise the deposit steeply, to several layers. All four functionals put every checked deposition from a halide, a carbonyl or RuO4 too far uphill, by about half of its enthalpy's mean size, so a lack of growth, or etching, may be false even where they agree. This model missed our pass mark against published processes (70% of each outcome right, and temperatures within 50 K, better than guessing their median and 75% in order). So did an earlier version, whose cases guided its changes. It ran at its own doses, on flat faces, and is fitted to no case, but wasn't built blind to any. Growth counted, self-limited or not, at any temperature that the paper tried, unless one foreign solid stayed favoured. The figures are rev-vdW-DF2's. Its new cases are too few for a pass. Of 6 processes that grew the metal, it grew it in 3, but all of those are just old cases with one more dose. In 6 that grew an oxide or a nitride, it grew no metal, but nothing else either. For 7 precursors, its temperatures of decomposition were a mean 219 K from the published ones (42% of the absolute temperature; +162 K with its sign), or 120 K (23%; +40 K) if their carbon can become graphite, against 85 K for guessing their median. Many of the published ones are only upper bounds, and one is disputed. On the old cases, which are no test of the changes, it grew the metal in 19 of the 24 that did (RPBE in 4, and rev-vdW-DF2 in 2 if every adsorbate crowds every other), and wrongly in 3 of the 11 that didn't. It was off by 78 K (16%; +58 K) in 18 lowest reported temperatures of growth, against 47 K for guessing, and by 267 K (50%; +255 K) in 8 of decomposition, or 126 K (24%; +37 K) with graphite, against 86 K. Temperatures outside 50 to 650 °C count as those ends, and without graphite 9 of the 15 precursors didn't decompose below 650 °C. Most of the processes that grew the metal burn the ligands of Ru, Rh or Ir, and none confirms the model's growth from a chloride, or of a silicide or an aluminide. The model also missed our pass mark on published processes for Co, Cu, Ni, Pt, W and four nitrides, with no silicide or aluminide among them. They were listed beforehand, but the model was then changed after runs on closely related cycles, and a few weren't calculated. In rev-vdW-DF2 it grew the metal in 13 of 15 that did (7 if every adsorbate crowds every other, and 4 in RPBE), though two of those were only a Cu precursor's own decomposition. The count stayed at 13 until more of nitrogen's steps were added, which made it 14, but that came after these results had been seen, so the gain is no test. It grew the metal in just 2 of 12 more that had been set aside as poorer tests. It grew a conducting nitride in 2 of 10 that did, and only from 450 °C. Of 28 that gave an oxide, another nitride or nothing, it wrongly grew the conductor in 11 (4 with that crowding), and nothing in 14. With O₂ or O₃ as the only co-reactant, all 12 processes of Co, Cu, Ni and W really gave oxides, but it gave the metal in 7. It was off by a mean 122 K (23% of the absolute temperature; +89 K with its sign) in 11 lowest reported temperatures of growth, most of all on the nitrides, against 79 K for guessing their median. In 11 temperatures of decomposition, many only bounds and none on Cu or Ni, it was off by 264 K (51%; +264 K), or 135 K (26%; +84 K) with graphite, against 66 K. Those figures count as 650 °C the 2 that didn't grow below that, and the 7 that didn't decompose (1 with graphite)."], "members": [{"member": "(CH3)2NNH2", "note": "The precursor's carbon has no sink in the model's main runs, so any that stays shuts the face, and limits the growth by assumption. A lack of deposition by the precursor alone, or a window's upper end, is therefore no sign that it's stable. In the other limit, if its carbon can also become graphite with no barrier, which may be too easy, the precursor alone first goes on depositing at 175 °C in rev-vdW-DF2. Only bare C atoms and chains become graphite, so any other fragments can jam the face, and delay that by over 100 K.", "rev-vdW-DF2": 0.0, "r²SCAN+rVV10": 0.0, "optB88-vdW": 0.0, "RPBE": 0.0}, {"member": "(CH3)3CNH2", "note": "The precursor's carbon has no sink in the model's main runs, so any that stays shuts the face, and limits the growth by assumption. A lack of deposition by the precursor alone, or a window's upper end, is therefore no sign that it's stable. In the other limit, if its carbon can also become graphite with no barrier, which may be too easy, the precursor alone first goes on depositing at 175 °C in rev-vdW-DF2. Only bare C atoms and chains become graphite, so any other fragments can jam the face, and delay that by over 100 K.", "rev-vdW-DF2": 0.0, "r²SCAN+rVV10": 0.0, "optB88-vdW": 0.0, "RPBE": 0.0}, {"member": "Al(CH3)3", "note": "The precursor's carbon has no sink in the model's main runs, so any that stays shuts the face, and limits the growth by assumption. A lack of deposition by the precursor alone, or a window's upper end, is therefore no sign that it's stable. In the other limit, if its carbon can also become graphite with no barrier, which may be too easy, the precursor alone first goes on depositing at 175 °C in rev-vdW-DF2. Only bare C atoms and chains become graphite, so any other fragments can jam the face, and delay that by over 100 K.", "rev-vdW-DF2": 0.0, "r²SCAN+rVV10": 0.0, "optB88-vdW": 0.0, "RPBE": 0.0}, {"member": "AlH3(N(CH3)3)", "note": "The precursor's carbon has no sink in the model's main runs, so any that stays shuts the face, and limits the growth by assumption. A lack of deposition by the precursor alone, or a window's upper end, is therefore no sign that it's stable. In the other limit, if its carbon can also become graphite with no barrier, which may be too easy, the precursor alone first goes on depositing at 175 °C in rev-vdW-DF2. Only bare C atoms and chains become graphite, so any other fragments can jam the face, and delay that by over 100 K.", "rev-vdW-DF2": 0.0, "r²SCAN+rVV10": 0.0, "optB88-vdW": 0.0, "RPBE": 0.0}, {"member": "B2H6", "note": "The precursor's carbon has no sink in the model's main runs, so any that stays shuts the face, and limits the growth by assumption. A lack of deposition by the precursor alone, or a window's upper end, is therefore no sign that it's stable. In the other limit, if its carbon can also become graphite with no barrier, which may be too easy, the precursor alone first goes on depositing at 175 °C in rev-vdW-DF2. Only bare C atoms and chains become graphite, so any other fragments can jam the face, and delay that by over 100 K.", "rev-vdW-DF2": 0.0, "r²SCAN+rVV10": 0.0, "optB88-vdW": 0.0, "RPBE": 0.0}, {"member": "CH3CH(CH3)OH", "note": "The precursor's carbon has no sink in the model's main runs, so any that stays shuts the face, and limits the growth by assumption. A lack of deposition by the precursor alone, or a window's upper end, is therefore no sign that it's stable. In the other limit, if its carbon can also become graphite with no barrier, which may be too easy, the precursor alone first goes on depositing at 175 °C in rev-vdW-DF2. Only bare C atoms and chains become graphite, so any other fragments can jam the face, and delay that by over 100 K.", "rev-vdW-DF2": 0.0, "r²SCAN+rVV10": 0.0, "optB88-vdW": 0.0, "RPBE": 0.0}, {"member": "CH3CH2I and then H2", "note": "The precursor's carbon has no sink in the model's main runs, so any that stays shuts the face, and limits the growth by assumption. A lack of deposition by the precursor alone, or a window's upper end, is therefore no sign that it's stable. In the other limit, if its carbon can also become graphite with no barrier, which may be too easy, the precursor alone first goes on depositing at 175 °C in rev-vdW-DF2. Only bare C atoms and chains become graphite, so any other fragments can jam the face, and delay that by over 100 K.", "rev-vdW-DF2": 0.0, "r²SCAN+rVV10": 125.0, "optB88-vdW": 0.0, "RPBE": 0.0}, {"member": "CH3CH2OH", "note": "The precursor's carbon has no sink in the model's main runs, so any that stays shuts the face, and limits the growth by assumption. A lack of deposition by the precursor alone, or a window's upper end, is therefore no sign that it's stable. In the other limit, if its carbon can also become graphite with no barrier, which may be too easy, the precursor alone first goes on depositing at 175 °C in rev-vdW-DF2. Only bare C atoms and chains become graphite, so any other fragments can jam the face, and delay that by over 100 K.", "rev-vdW-DF2": 0.0, "r²SCAN+rVV10": 0.0, "optB88-vdW": 0.0, "RPBE": 0.0}, {"member": "CH3OH", "note": "The precursor's carbon has no sink in the model's main runs, so any that stays shuts the face, and limits the growth by assumption. A lack of deposition by the precursor alone, or a window's upper end, is therefore no sign that it's stable. In the other limit, if its carbon can also become graphite with no barrier, which may be too easy, the precursor alone first goes on depositing at 175 °C in rev-vdW-DF2. Only bare C atoms and chains become graphite, so any other fragments can jam the face, and delay that by over 100 K.", "rev-vdW-DF2": 0.0, "r²SCAN+rVV10": 0.0, "optB88-vdW": 0.0, "RPBE": 0.0}, {"member": "H2", "note": "The precursor's carbon has no sink in the model's main runs, so any that stays shuts the face, and limits the growth by assumption. A lack of deposition by the precursor alone, or a window's upper end, is therefore no sign that it's stable. In the other limit, if its carbon can also become graphite with no barrier, which may be too easy, the precursor alone first goes on depositing at 175 °C in rev-vdW-DF2. Only bare C atoms and chains become graphite, so any other fragments can jam the face, and delay that by over 100 K.", "rev-vdW-DF2": 0.0, "r²SCAN+rVV10": 125.0, "optB88-vdW": 0.0, "RPBE": 0.0}, {"member": "H2O", "note": "With shared crowding, 0 K. The precursor's own deposition leaves 0 K of rev-vdW-DF2's window if its carbon can also become graphite with no barrier. At 350 °C rev-vdW-DF2 favours solid C after Ru(acac)2(CO)2, by 0.90 eV an atom; and RuO2 after H2O, by 0.19 eV an atom. The model keeps such atoms on top, for another dose to remove, so a real film may be less pure, or that solid. The precursor's carbon has no sink in the model's main runs, so any that stays shuts the face, and limits the growth by assumption. A lack of deposition by the precursor alone, or a window's upper end, is therefore no sign that it's stable. In the other limit, if its carbon can also become graphite with no barrier, which may be too easy, the precursor alone first goes on depositing at 175 °C in rev-vdW-DF2. Only bare C atoms and chains become graphite, so any other fragments can jam the face, and delay that by over 100 K.", "rev-vdW-DF2": 150.0, "r²SCAN+rVV10": 125.0, "optB88-vdW": 125.0, "RPBE": 0.0}, {"member": "HCHO", "note": "The precursor's carbon has no sink in the model's main runs, so any that stays shuts the face, and limits the growth by assumption. A lack of deposition by the precursor alone, or a window's upper end, is therefore no sign that it's stable. In the other limit, if its carbon can also become graphite with no barrier, which may be too easy, the precursor alone first goes on depositing at 175 °C in rev-vdW-DF2. Only bare C atoms and chains become graphite, so any other fragments can jam the face, and delay that by over 100 K.", "rev-vdW-DF2": 0.0, "r²SCAN+rVV10": 0.0, "optB88-vdW": 0.0, "RPBE": 0.0}, {"member": "HCOOH", "note": "With shared crowding, 0 K. The precursor's own deposition leaves 0 K of rev-vdW-DF2's window if its carbon can also become graphite with no barrier. At 400 °C rev-vdW-DF2 favours solid C after Ru(acac)2(CO)2, by 0.89 eV an atom. The model keeps such atoms on top, for another dose to remove, so a real film may be less pure, or that solid. The precursor's carbon has no sink in the model's main runs, so any that stays shuts the face, and limits the growth by assumption. A lack of deposition by the precursor alone, or a window's upper end, is therefore no sign that it's stable. In the other limit, if its carbon can also become graphite with no barrier, which may be too easy, the precursor alone first goes on depositing at 175 °C in rev-vdW-DF2. Only bare C atoms and chains become graphite, so any other fragments can jam the face, and delay that by over 100 K.", "rev-vdW-DF2": 50.0, "r²SCAN+rVV10": 25.0, "optB88-vdW": 75.0, "RPBE": 0.0}, {"member": "HI and then H2", "note": "The precursor's carbon has no sink in the model's main runs, so any that stays shuts the face, and limits the growth by assumption. A lack of deposition by the precursor alone, or a window's upper end, is therefore no sign that it's stable. In the other limit, if its carbon can also become graphite with no barrier, which may be too easy, the precursor alone first goes on depositing at 175 °C in rev-vdW-DF2. Only bare C atoms and chains become graphite, so any other fragments can jam the face, and delay that by over 100 K.", "rev-vdW-DF2": 0.0, "r²SCAN+rVV10": 125.0, "optB88-vdW": 0.0, "RPBE": 0.0}, {"member": "N2H4", "note": "With shared crowding, 0 K. The precursor's own deposition leaves 0 K of rev-vdW-DF2's window if its carbon can also become graphite with no barrier. At 350 °C rev-vdW-DF2 favours solid C after Ru(acac)2(CO)2, by 0.90 eV an atom. The model keeps such atoms on top, for another dose to remove, so a real film may be less pure, or that solid. The precursor's carbon has no sink in the model's main runs, so any that stays shuts the face, and limits the growth by assumption. A lack of deposition by the precursor alone, or a window's upper end, is therefore no sign that it's stable. In the other limit, if its carbon can also become graphite with no barrier, which may be too easy, the precursor alone first goes on depositing at 175 °C in rev-vdW-DF2. Only bare C atoms and chains become graphite, so any other fragments can jam the face, and delay that by over 100 K.", "rev-vdW-DF2": 125.0, "r²SCAN+rVV10": 75.0, "optB88-vdW": 125.0, "RPBE": 0.0}, {"member": "N2O", "note": "With shared crowding, 0 K. The precursor's own deposition leaves 0 K of rev-vdW-DF2's window if its carbon can also become graphite with no barrier. At 350 °C rev-vdW-DF2 favours solid C after Ru(acac)2(CO)2, by 0.90 eV an atom; and RuO2 after N2O, by 0.04 eV an atom. The model keeps such atoms on top, for another dose to remove, so a real film may be less pure, or that solid. The precursor's carbon has no sink in the model's main runs, so any that stays shuts the face, and limits the growth by assumption. A lack of deposition by the precursor alone, or a window's upper end, is therefore no sign that it's stable. In the other limit, if its carbon can also become graphite with no barrier, which may be too easy, the precursor alone first goes on depositing at 175 °C in rev-vdW-DF2. Only bare C atoms and chains become graphite, so any other fragments can jam the face, and delay that by over 100 K.", "rev-vdW-DF2": 125.0, "r²SCAN+rVV10": 100.0, "optB88-vdW": 125.0, "RPBE": 0.0}, {"member": "NH3", "note": "With shared crowding, 0 K. The precursor's own deposition leaves 0 K of rev-vdW-DF2's window if its carbon can also become graphite with no barrier. At 400 °C rev-vdW-DF2 favours solid C after Ru(acac)2(CO)2, by 0.90 eV an atom. The model keeps such atoms on top, for another dose to remove, so a real film may be less pure, or that solid. The precursor's carbon has no sink in the model's main runs, so any that stays shuts the face, and limits the growth by assumption. A lack of deposition by the precursor alone, or a window's upper end, is therefore no sign that it's stable. In the other limit, if its carbon can also become graphite with no barrier, which may be too easy, the precursor alone first goes on depositing at 175 °C in rev-vdW-DF2. Only bare C atoms and chains become graphite, so any other fragments can jam the face, and delay that by over 100 K.", "rev-vdW-DF2": 50.0, "r²SCAN+rVV10": 0.0, "optB88-vdW": 25.0, "RPBE": 0.0}, {"member": "NH3 and then H2", "note": "With shared crowding, 0 K. The precursor's own deposition leaves 0 K of rev-vdW-DF2's window if its carbon can also become graphite with no barrier. At 400 °C rev-vdW-DF2 favours solid C after Ru(acac)2(CO)2, by 0.91 eV an atom. The model keeps such atoms on top, for another dose to remove, so a real film may be less pure, or that solid. The precursor's carbon has no sink in the model's main runs, so any that stays shuts the face, and limits the growth by assumption. A lack of deposition by the precursor alone, or a window's upper end, is therefore no sign that it's stable. In the other limit, if its carbon can also become graphite with no barrier, which may be too easy, the precursor alone first goes on depositing at 175 °C in rev-vdW-DF2. Only bare C atoms and chains become graphite, so any other fragments can jam the face, and delay that by over 100 K.", "rev-vdW-DF2": 50.0, "r²SCAN+rVV10": 125.0, "optB88-vdW": 50.0, "RPBE": 0.0}, {"member": "O2", "note": "With shared crowding, 0 K. The precursor's own deposition leaves 100 K of rev-vdW-DF2's window if its carbon can also become graphite with no barrier. At 250 °C rev-vdW-DF2 favours solid C after Ru(acac)2(CO)2, by 0.85 eV an atom; and RuO2 after O2, by 0.72 eV an atom. The model keeps such atoms on top, for another dose to remove, so a real film may be less pure, or that solid. The precursor's carbon has no sink in the model's main runs, so any that stays shuts the face, and limits the growth by assumption. A lack of deposition by the precursor alone, or a window's upper end, is therefore no sign that it's stable. In the other limit, if its carbon can also become graphite with no barrier, which may be too easy, the precursor alone first goes on depositing at 175 °C in rev-vdW-DF2. Only bare C atoms and chains become graphite, so any other fragments can jam the face, and delay that by over 100 K. RuO2 leaves as fast as its vapour pressure in the model allows at 500 °C in RPBE. That rate is an upper bound, and the pressure can be several powers of ten off, so any etching, onset or end of growth there is unsure. Up to 400 °C the film is etched as RuO4 in only some functionals (350 to 400 °C in RPBE), so that may be their error.", "rev-vdW-DF2": 325.0, "r²SCAN+rVV10": 275.0, "optB88-vdW": 275.0, "RPBE": 0.0}, {"member": "O2 and then CH3OH", "note": "With shared crowding, 50 K. The precursor's own deposition leaves 75 K of rev-vdW-DF2's window if its carbon can also become graphite with no barrier. At 250 °C rev-vdW-DF2 favours solid C after Ru(acac)2(CO)2, by 0.87 eV an atom; and RuO2 after O2, by 0.72 eV an atom; and C after CH3OH, by 0.32 eV an atom. The model keeps such atoms on top, for another dose to remove, so a real film may be less pure, or that solid. The precursor's carbon has no sink in the model's main runs, so any that stays shuts the face, and limits the growth by assumption. A lack of deposition by the precursor alone, or a window's upper end, is therefore no sign that it's stable. In the other limit, if its carbon can also become graphite with no barrier, which may be too easy, the precursor alone first goes on depositing at 175 °C in rev-vdW-DF2. Only bare C atoms and chains become graphite, so any other fragments can jam the face, and delay that by over 100 K. RuO2 leaves as fast as its vapour pressure in the model allows at 500 °C in RPBE. That rate is an upper bound, and the pressure can be several powers of ten off, so any etching, onset or end of growth there is unsure. Up to 400 °C the film is etched as RuO4 in only some functionals (325 to 400 °C in RPBE), so that may be their error.", "rev-vdW-DF2": 325.0, "r²SCAN+rVV10": 275.0, "optB88-vdW": 325.0, "RPBE": 0.0}, {"member": "O2 and then H2", "note": "With shared crowding, 100 K. The precursor's own deposition leaves 75 K of rev-vdW-DF2's window if its carbon can also become graphite with no barrier. At 250 °C rev-vdW-DF2 favours solid C after Ru(acac)2(CO)2, by 0.87 eV an atom; and RuO2 after O2, by 0.72 eV an atom. The model keeps such atoms on top, for another dose to remove, so a real film may be less pure, or that solid. The precursor's carbon has no sink in the model's main runs, so any that stays shuts the face, and limits the growth by assumption. A lack of deposition by the precursor alone, or a window's upper end, is therefore no sign that it's stable. In the other limit, if its carbon can also become graphite with no barrier, which may be too easy, the precursor alone first goes on depositing at 175 °C in rev-vdW-DF2. Only bare C atoms and chains become graphite, so any other fragments can jam the face, and delay that by over 100 K. RuO2 leaves as fast as its vapour pressure in the model allows at 500 °C in RPBE. That rate is an upper bound, and the pressure can be several powers of ten off, so any etching, onset or end of growth there is unsure. Up to 400 °C the film is etched as RuO4 in only some functionals (350 to 400 °C in RPBE), so that may be their error.", "rev-vdW-DF2": 325.0, "r²SCAN+rVV10": 275.0, "optB88-vdW": 275.0, "RPBE": 0.0}, {"member": "O2 and then NH3", "note": "With shared crowding, 0 K. The precursor's own deposition leaves 100 K of rev-vdW-DF2's window if its carbon can also become graphite with no barrier. At 250 °C rev-vdW-DF2 favours solid C after Ru(acac)2(CO)2, by 0.85 eV an atom; and RuO2 after O2, by 0.72 eV an atom; and RuO2 after NH3, by 0.48 eV an atom. The model keeps such atoms on top, for another dose to remove, so a real film may be less pure, or that solid. The precursor's carbon has no sink in the model's main runs, so any that stays shuts the face, and limits the growth by assumption. A lack of deposition by the precursor alone, or a window's upper end, is therefore no sign that it's stable. In the other limit, if its carbon can also become graphite with no barrier, which may be too easy, the precursor alone first goes on depositing at 175 °C in rev-vdW-DF2. Only bare C atoms and chains become graphite, so any other fragments can jam the face, and delay that by over 100 K. RuO2 leaves as fast as its vapour pressure in the model allows at 500 °C in RPBE. That rate is an upper bound, and the pressure can be several powers of ten off, so any etching, onset or end of growth there is unsure. Up to 400 °C the film is etched as RuO4 in only some functionals (350 to 400 °C in RPBE), so that may be their error.", "rev-vdW-DF2": 325.0, "r²SCAN+rVV10": 275.0, "optB88-vdW": 275.0, "RPBE": 0.0}, {"member": "O3", "note": "With shared crowding, 0 K. The precursor's own deposition leaves 100 K of rev-vdW-DF2's window if its carbon can also become graphite with no barrier. At 250 °C rev-vdW-DF2 favours solid C after Ru(acac)2(CO)2, by 0.85 eV an atom; and RuO2 after O3, by 0.84 eV an atom. The model keeps such atoms on top, for another dose to remove, so a real film may be less pure, or that solid. The precursor's carbon has no sink in the model's main runs, so any that stays shuts the face, and limits the growth by assumption. A lack of deposition by the precursor alone, or a window's upper end, is therefore no sign that it's stable. In the other limit, if its carbon can also become graphite with no barrier, which may be too easy, the precursor alone first goes on depositing at 175 °C in rev-vdW-DF2. Only bare C atoms and chains become graphite, so any other fragments can jam the face, and delay that by over 100 K. Up to 400 °C the film is etched as RuO4 in only some functionals (350 to 400 °C in RPBE), so that may be their error.", "rev-vdW-DF2": 325.0, "r²SCAN+rVV10": 275.0, "optB88-vdW": 275.0, "RPBE": 0.0}, {"member": "O3 and then H2", "note": "With shared crowding, 125 K. The precursor's own deposition leaves 75 K of rev-vdW-DF2's window if its carbon can also become graphite with no barrier. At 250 °C rev-vdW-DF2 favours solid C after Ru(acac)2(CO)2, by 0.87 eV an atom; and RuO2 after O3, by 0.84 eV an atom. The model keeps such atoms on top, for another dose to remove, so a real film may be less pure, or that solid. The precursor's carbon has no sink in the model's main runs, so any that stays shuts the face, and limits the growth by assumption. A lack of deposition by the precursor alone, or a window's upper end, is therefore no sign that it's stable. In the other limit, if its carbon can also become graphite with no barrier, which may be too easy, the precursor alone first goes on depositing at 175 °C in rev-vdW-DF2. Only bare C atoms and chains become graphite, so any other fragments can jam the face, and delay that by over 100 K. Up to 400 °C the film is etched as RuO4 in only some functionals (350 to 400 °C in RPBE), so that may be their error.", "rev-vdW-DF2": 325.0, "r²SCAN+rVV10": 275.0, "optB88-vdW": 275.0, "RPBE": 0.0}, {"member": "Si2H6", "note": "The precursor's carbon has no sink in the model's main runs, so any that stays shuts the face, and limits the growth by assumption. A lack of deposition by the precursor alone, or a window's upper end, is therefore no sign that it's stable. In the other limit, if its carbon can also become graphite with no barrier, which may be too easy, the precursor alone first goes on depositing at 175 °C in rev-vdW-DF2. Only bare C atoms and chains become graphite, so any other fragments can jam the face, and delay that by over 100 K.", "rev-vdW-DF2": 0.0, "r²SCAN+rVV10": 0.0, "optB88-vdW": 0.0, "RPBE": 0.0}, {"member": "SiH(CH3)3", "note": "The precursor's carbon has no sink in the model's main runs, so any that stays shuts the face, and limits the growth by assumption. A lack of deposition by the precursor alone, or a window's upper end, is therefore no sign that it's stable. In the other limit, if its carbon can also become graphite with no barrier, which may be too easy, the precursor alone first goes on depositing at 175 °C in rev-vdW-DF2. Only bare C atoms and chains become graphite, so any other fragments can jam the face, and delay that by over 100 K.", "rev-vdW-DF2": 0.0, "r²SCAN+rVV10": 0.0, "optB88-vdW": 0.0, "RPBE": 0.0}, {"member": "SiH4", "note": "The precursor's carbon has no sink in the model's main runs, so any that stays shuts the face, and limits the growth by assumption. A lack of deposition by the precursor alone, or a window's upper end, is therefore no sign that it's stable. In the other limit, if its carbon can also become graphite with no barrier, which may be too easy, the precursor alone first goes on depositing at 175 °C in rev-vdW-DF2. Only bare C atoms and chains become graphite, so any other fragments can jam the face, and delay that by over 100 K.", "rev-vdW-DF2": 0.0, "r²SCAN+rVV10": 0.0, "optB88-vdW": 0.0, "RPBE": 0.0}, {"member": "Zn(C2H5)2", "note": "The precursor's carbon has no sink in the model's main runs, so any that stays shuts the face, and limits the growth by assumption. A lack of deposition by the precursor alone, or a window's upper end, is therefore no sign that it's stable. In the other limit, if its carbon can also become graphite with no barrier, which may be too easy, the precursor alone first goes on depositing at 175 °C in rev-vdW-DF2. Only bare C atoms and chains become graphite, so any other fragments can jam the face, and delay that by over 100 K. In r²SCAN+rVV10 the equations couldn't be integrated at some temperatures up to 400 °C, which count as giving no growth. Zn leaves as fast as its vapour pressure in the model allows at 50 °C in rev-vdW-DF2; 200 to 275 and 325 to 650 °C in r²SCAN+rVV10; 50 °C in optB88-vdW. That rate is an upper bound, and the pressure can be several powers of ten off, so any etching, onset or end of growth there is unsure.", "rev-vdW-DF2": 0.0, "r²SCAN+rVV10": 0.0, "optB88-vdW": 0.0, "RPBE": 0.0}, {"member": "chd", "note": "The precursor's carbon has no sink in the model's main runs, so any that stays shuts the face, and limits the growth by assumption. A lack of deposition by the precursor alone, or a window's upper end, is therefore no sign that it's stable. In the other limit, if its carbon can also become graphite with no barrier, which may be too easy, the precursor alone first goes on depositing at 175 °C in rev-vdW-DF2. Only bare C atoms and chains become graphite, so any other fragments can jam the face, and delay that by over 100 K.", "rev-vdW-DF2": 0.0, "r²SCAN+rVV10": 0.0, "optB88-vdW": 0.0, "RPBE": 0.0}], "agreement": {"margin": 25.0, "all methods but RPBE": {"on_each_member's_sign": {"agree": 10, "disagree": 0, "too_close_to_tell": 19}, "on_each_pair's_order": {"agree": 200, "disagree": 10, "too_close_to_tell": 196}}, "all methods": {"on_each_member's_sign": {"agree": 0, "disagree": 0, "too_close_to_tell": 29}, "on_each_pair's_order": {"agree": 0, "disagree": 10, "too_close_to_tell": 396}}, "r²SCAN+rVV10 against rev-vdW-DF2": {"on_each_member's_sign": {"agree": 10, "disagree": 0, "too_close_to_tell": 19}, "on_each_pair's_order": {"agree": 200, "disagree": 10, "too_close_to_tell": 196}, "mean_difference": -0.862, "mean_absolute_difference_as_percent_of_the_mean_size": 37.0, "mean_absolute_difference_in_changes_between_members_as_percent_of_their_mean_size": 39.7}, "optB88-vdW against rev-vdW-DF2": {"on_each_member's_sign": {"agree": 11, "disagree": 0, "too_close_to_tell": 18}, "on_each_pair's_order": {"agree": 232, "disagree": 0, "too_close_to_tell": 174}, "mean_difference": -9.48, "mean_absolute_difference_as_percent_of_the_mean_size": 13.0, "mean_absolute_difference_in_changes_between_members_as_percent_of_their_mean_size": 14.6}, "RPBE against rev-vdW-DF2": {"on_each_member's_sign": {"agree": 0, "disagree": 0, "too_close_to_tell": 29}, "on_each_pair's_order": {"agree": 0, "disagree": 0, "too_close_to_tell": 406}, "mean_difference": -86.2, "mean_absolute_difference_as_percent_of_the_mean_size": 100.0, "mean_absolute_difference_in_changes_between_members_as_percent_of_their_mean_size": 100.0}}}]}